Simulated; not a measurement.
{"formula": "Ca2Mn2Ge2N", "space_group": "C2/m", "property": "magnetocrystalline anisotropy and orbital moments", "method": {"name": "r²SCAN with spin–orbit coupling, in the projected form, by second variation, summed by tetrahedra", "program": "dft", "known_error": "On 20 ferromagnetic metals in our tests, given their measured structures and orders, it had the measured easy direction for 16 and the anisotropy constant within a factor of two for 10, but another order can reverse its sign. r²SCAN has no unique form for spins that can tilt. On 60 random magnets with small cells, in the DFT code but with smearing, older PAW data and coarser k-meshes, the spin–orbit part in its multicollinear form, which we trust less, differed from the projected form's by a median of 21%, and had the other sign for 6. In the projected form, second variation came within 10% of self-consistent runs for 56 of the 58 of those that had both."}, "notes": ["The anisotropy is for 0 K, and includes the dipolar energy. We haven't tested the orbital moments against measurements.", "The remaining notes are on the crystal's structure and ground state.", "r²SCAN can give a metal moments that are too large, or that the real one lacks, and can choose the wrong order."], "structure": {"cell": {"a": 11.186, "b": 3.876, "c": 7.301, "beta": 128.36}, "sites": [["Ca", "4i", 0.434, 0, 0.7185], ["Mn", "4i", 0.1957, 0, 0.0789], ["Ge", "4i", 0.1413, 0, 0.673], ["N", "2a", 0, 0, 0]], "relaxed_in": "r²SCAN", "starting_structure": "a guess, made by putting other elements into another crystal's structure, and relaxing or resizing it with learned potentials"}, "values": {"anisotropy_constant_MJ_per_m3": 0.085, "anisotropy_energy_meV_per_magnetic_atom": 0.033, "easy_axis": "b", "hard_axis": "[−0.35 0 1]", "direction_is_clear_of_the_k_point_error": true, "orbital_moments_μB": {"spins along b": {"Mn": 0.006, "Ge": 0.001}, "spins along [304]": {"Mn": 0.009, "Ge": 0.003}}}, "ground_state": {"method": "r²SCAN", "program": "dft", "energy_above_hull_meV_per_atom": 0, "magnetic_order": "antiferromagnetic"}, "notes_on_the_results": {"notes": ["In the calculated order, spins are opposed in all of the Mn–Mn pairs at 2.88 Å and in all at 3.77 Å. The real crystal's pattern can be another.", "Spin–orbit coupling is added to the collinear state by second variation. In r²SCAN the spin moments within atomic spheres are Mn ±2.97, Ge ±0.07 μB.", "The easiest direction is b. Spins along [304] cost 0.0328 meV per magnetic atom more, and along [−0.35 0 1], the hardest, 0.1739. The barrier between the first two is K = 0.085 MJ/m³, to within about 0.035 from the k-points and how they are summed.", "In meV per magnetic atom, the energy along [304] less that along b is made of +0.0377 from spin–orbit coupling in second variation with smearing, +0.0019 from removing the smearing and −0.0069 from the dipolar fields between the atoms (without a sample's shape). Half the change in each element's spin–orbit energy is Ca −0.0010, Mn +0.0755, Ge −0.0422, N +0.0022. That splits what two elements cause together equally between them, and would add up to the first part if second order were exact.", "Orbital moments are means over a site's atoms, projected on orthogonalised (Löwdin) atomic orbitals, in second variation, and positive where parallel to the atom's spin.", "The dipolar part is summed over the spin density of the run without spin–orbit coupling. It leaves out each atom's field on itself, taking an atom to be all the points that lie nearest to it. With touching spheres as the atoms, it would be +0.0034 meV per magnetic atom, in place of −0.0069.", "In its projected form, r²SCAN sees the spin density only along the direction that is being tested, so a tilt of the spins away from that direction has no exchange field.", "The finest k-mesh has 2,400 points. The directions' energies are summed on it by tetrahedra, which have no smearing but converge more slowly with the k-mesh. The density, the spin and orbital moments and the elements' shares have a Gaussian smearing of 0.1 eV. The PAW data and the cutoff, of 561 eV, are the defaults of the DFT code."]}, "run_times": {"this_property": ["r²SCAN single point (7 atoms, 300 k-points, spin-polarised): 57 s on 4 vCPUs (Intel Xeon).", "NumPy and SciPy, dipolar sum over the spin density: 5 s on 4 vCPUs (Intel Xeon).", "r²SCAN single point with force-theorem magnetic anisotropy, continued from the converged state (7 atoms, 300 k-points, 2,400-point k-mesh for the non-self-consistent bands, spin-polarised): 7.8 min on 4 vCPUs (Intel Xeon).", "Together these used 36 vCPU-minutes."]}}